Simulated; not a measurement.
{"title": "B dissolved in Ir, between its sites and at its vacancies", "series": ["B in elemental metals, at vacancies", "B in elemental metals, between the sites", "Light impurities in Ir, at vacancies", "Light impurities in Ir, between the sites"], "method": "Plane-wave PAW DFT in VASP 6.6.1, in a neutral periodic cell of the ideal crystal, of fixed size, with no spin–orbit coupling. The supercells have no spin, though PBEsol tested the guest's main structures for a moment. The learned potentials PET-OMat-S 1.0 and PET-MAD-S 1.6 proposed structures and shaped the optimiser's steps, and give none of the values. r²SCAN relaxed them with quicker settings: a coarse 2×2×2 k-mesh, a smearing of 0.2 eV, a cutoff of 400 eV, and softer PAW datasets, some with fewer semicore shells. Those also gave the guest's force constants, by central differences with the host held still. Its final energies are single points at 500 eV, with the recommended or harder datasets, on a 5×5×5 mesh in the coarse mesh's density (Harris's energy), extrapolated from a smearing of 0.1 eV to none. For those each structure was given any symmetry that it had within 0.1 Å, and stretched to those datasets' lattice, which was relaxed at 800 eV. r²SCAN+rVV10, PBEsol and RPBE gave single points at those structures on the coarse mesh, stretched to each one's own lattice (for r²SCAN+rVV10 only to first order, by the pressure), and take r²SCAN's correction for the mesh and its force constants. Each relaxed its own gases and elements.", "search": "Each potential relaxed the guest from starts all over the crystal and within 2.8 Å of each vacancy, and shook the lowest forms. r²SCAN screened the unlike low ones by single points, and relaxed the likeliest. A lower form can be missed, and the guest meets no other defect or guest. Twenty random cases were searched again, harder and from another seed but with the same potentials. They gave no lower interstitial, and one trap that was 0.04 eV lower. ", "definitions": "A solution energy is that of putting one guest atom in the crystal, in the lowest form found, and is positive where that costs energy. It's static unless it has the zero-point energies, of the guest and the gas alone. At a vacancy the guest may take the empty site or lie beside it, and the removed atom joins the host. A binding energy is that gained when an interstitial guest meets a vacancy that is already there. A solubility is the guests per host atom in equilibrium with 1 bar of each named gas, for an ideal gas and guests that don't meet. Above about −2 it only says how far the guest's activity must fall for the solution to be dilute, and any compound that the guest forms with the host would cap it. Values at a temperature count the guest's own harmonic vibrations and its equivalent places, but not the host's vibrations, expansion, melting or changes of phase, which can be worth a decade or two. A relaxation volume is the defect's swelling of the crystal at a fixed shape: the rise in the cell's pressure times its volume, over the bulk modulus for an even scaling of the perfect crystal. A free crystal's can differ much where the crystal is anisotropic or its atoms shift under pressure, and a small one even in sign. The strain energy is roughly what the even swelling would release, and hasn't been taken off.", "known_errors": "The main method was set against measurements of B, C, N or O in metals, few of which are the metals of chips: 4 heats of solution were off by 35% on average (0.32 eV, at worst 0.76, and 1 too high), and their changes between hosts by 29%, with the right sign in 3 of the 3 large ones; 3 heats of solution under −2 eV were off by 3% on average (0.18 eV, at worst 0.25, and 2 too high), and their changes between hosts by 15%, with the right sign in 2 of the 2 large ones; 3 solubilities were off by 1.6 decades on average (at worst 1.6, and 1 too high). That missed our marks for the heats of solution. Any other quantity here is unchecked. In tests, a still finer mesh moved solution and binding energies by up to 0.07 eV (6%) in eight cases, harder datasets at 600 eV by up to 0.04 eV (1%) in six, and a self-consistent density moved five solution energies by up to 0.03 eV (1%). Seventeen metals' vacancies were within 3% of a second program's. The fine mesh's own correction can be 0.6 eV (20 to 60%), so the other methods, which borrow it, aren't wholly independent. The cell's size wasn't tested. Relaxation volumes come from the coarse mesh, and were up to 12% off for five interstitials, and probably about 20% for copper's vacancy, though one doubtful test gave 50%.", "host": {"name": "Ir", "structure": "face-centred cubic", "space_group": "Fm-3m (225)", "r²SCAN lattice constants, Å": [3.853, 3.853, 3.853], "r²SCAN bulk modulus, under a uniform stretch with no relaxation, GPa": 378, "supercell": "108 sites, about 12 Å or more from their images"}, "forms": {"as an interstitial": {"solution energy, eV": {"from α-rhombohedral B": {"static": {"r²SCAN": 0.94, "r²SCAN+rVV10": 1.0, "PBEsol": 1.06, "RPBE": 0.79}}, "from B₂H₆, leaving H₂": {"static": {"r²SCAN": 1.06, "r²SCAN+rVV10": 1.03, "PBEsol": 1.11, "RPBE": 0.93}, "with zero-point energies": {"r²SCAN": 0.75, "r²SCAN+rVV10": 0.72, "PBEsol": 0.81, "RPBE": 0.63}}}, "agreement": "r²SCAN, r²SCAN+rVV10, PBEsol and RPBE put the static solution energy from α-rhombohedral B from 0.79 to 1.06 eV, a spread of 29% of r²SCAN's value.", "log₁₀ of the solubility in this form": {"under B₂H₆ and H₂": {"100 °C": {"r²SCAN": -6.9, "r²SCAN+rVV10": -6.4, "PBEsol": -7.7, "RPBE": -5.2}, "400 °C": {"r²SCAN": -1.6, "r²SCAN+rVV10": -1.4, "PBEsol": -2.1, "RPBE": -0.7}, "800 °C": {"r²SCAN": 1.0, "r²SCAN+rVV10": 1.1, "PBEsol": 0.6, "RPBE": 1.5}}}, "r²SCAN's lowest form": {"form": "The guest lies 1.93 Å from the nearest site, which is one of Ir.", "guest's nearest atoms' distances, Å": {"Ir": [2.05, 2.05, 2.05, 2.05, 2.05, 2.05]}, "guest's Bader charge, e": 0.38, "guest's Bader volume, Å³": 4.6, "quanta of the guest's vibrations, meV": [87, 87, 87], "relaxation volume, Å³": 9.2, "strain energy of the fixed cell, eV": 0.06, "atoms around the guest (x y z from it, Å)": "Ir 0.00 0.00 -2.05; Ir 0.00 0.00 2.05; Ir -2.05 0.00 0.00; Ir 2.05 0.00 0.00; Ir 0.00 -2.05 0.00; Ir 0.00 2.05 0.00; Ir -1.95 -1.95 -1.95; Ir -1.95 1.95 -1.95; Ir 1.95 -1.95 -1.95; Ir 1.95 1.95 -1.95; Ir -1.95 -1.95 1.95; Ir -1.95 1.95 1.95; Ir 1.95 -1.95 1.95; Ir 1.95 1.95 1.95"}}, "at a vacancy": {"lone vacancy's formation energy, eV": {"r²SCAN": 1.64, "r²SCAN+rVV10": 1.8, "PBEsol": 1.82, "RPBE": 1.46}, "solution energy, with the making of the vacancy, eV": {"from α-rhombohedral B": {"static": {"r²SCAN": 1.47, "r²SCAN+rVV10": 1.6, "PBEsol": 1.65, "RPBE": 1.32}}, "from B₂H₆, leaving H₂": {"static": {"r²SCAN": 1.59, "r²SCAN+rVV10": 1.64, "PBEsol": 1.71, "RPBE": 1.46}, "with zero-point energies": {"r²SCAN": 1.25, "r²SCAN+rVV10": 1.3, "PBEsol": 1.37, "RPBE": 1.13}}}, "binding energy, eV": {"static": {"r²SCAN": 1.11, "r²SCAN+rVV10": 1.19, "PBEsol": 1.23, "RPBE": 0.93}, "with zero-point energies": {"r²SCAN": 1.14, "r²SCAN+rVV10": 1.22, "PBEsol": 1.26, "RPBE": 0.96}}, "agreement": "r²SCAN, r²SCAN+rVV10, PBEsol and RPBE put the static binding energy from 0.93 to 1.23 eV, a spread of 27% of r²SCAN's value.", "log₁₀ of the vacancies per host atom that would trap half of the guests": {"100 °C": {"r²SCAN": -16.3, "r²SCAN+rVV10": -17.4, "PBEsol": -17.9, "RPBE": -13.9}, "400 °C": {"r²SCAN": -9.5, "r²SCAN+rVV10": -10.2, "PBEsol": -10.4, "RPBE": -8.2}, "800 °C": {"r²SCAN": -6.4, "r²SCAN+rVV10": -6.8, "PBEsol": -7.0, "RPBE": -5.6}}, "log₁₀ of the solubility in this form, with vacancies in equilibrium": {"under B₂H₆ and H₂": {"100 °C": {"r²SCAN": -12.7, "r²SCAN+rVV10": -13.3, "PBEsol": -14.4, "RPBE": -11.0}, "400 °C": {"r²SCAN": -4.3, "r²SCAN+rVV10": -4.7, "PBEsol": -5.3, "RPBE": -3.4}, "800 °C": {"r²SCAN": -0.3, "r²SCAN+rVV10": -0.5, "PBEsol": -0.9, "RPBE": 0.2}}}, "in r²SCAN": {"form": "The guest lies 1.33 Å from the nearest site, which is one of Ir. Site with no atom of its own within 0.7 Å: Ir (1.3 Å from the guest).", "guest's nearest atoms' distances, Å": {"Ir": [2.06, 2.06, 2.06, 2.06, 2.54]}, "guest's Bader charge, e": 0.46, "guest's Bader volume, Å³": 6.8, "quanta of the guest's vibrations, meV": [37, 82, 82], "relaxation volume, Å³": 0.6, "strain energy of the fixed cell, eV": 0.0, "atoms around the guest (x y z from it, Å)": "Ir 0.57 -1.98 0.00; Ir 0.57 1.98 0.00; Ir 0.57 0.00 -1.98; Ir 0.57 0.00 1.98; Ir 2.54 0.00 0.00; Ir -1.36 -1.92 -1.92; Ir -1.36 1.92 -1.92; Ir -1.36 -1.92 1.92; Ir -1.36 1.92 1.92"}}}, "run_times": ["a perfect crystal, relaxed in r²SCAN in VASP, 4 runs (1 to 12 atoms): 59 to 417 s each on 32 vCPUs (AMD EPYC, Intel Xeon).", "a perfect crystal, relaxed in PBEsol in VASP, 3 runs (1 to 12 atoms): 42 to 209 s each on 32 vCPUs (AMD EPYC, Intel Xeon).", "a perfect crystal, relaxed in RPBE in VASP, 3 runs (1 to 12 atoms): 52 to 324 s each on 32 vCPUs (AMD EPYC).", "a perfect crystal, relaxed in r²SCAN+rVV10 in VASP, 3 runs (1 to 12 atoms): 91 to 400 s each on 32 vCPUs (AMD EPYC, Intel Xeon).", "a reference gas, relaxed in r²SCAN in VASP, with its vibrations, 2 runs (2 to 8 atoms): 197 to 926 s each on 16 vCPUs (AMD EPYC).", "a reference gas, relaxed in PBEsol in VASP, with its vibrations, 2 runs (2 to 8 atoms): 195 to 347 s each on 16 vCPUs (AMD EPYC).", "a reference gas, relaxed in RPBE in VASP, with its vibrations, 2 runs (2 to 8 atoms): 90 to 338 s each on 16 vCPUs (AMD EPYC).", "a reference gas, relaxed in r²SCAN+rVV10 in VASP, with its vibrations, 2 runs (2 to 8 atoms): 550 to 2,376 s each on 16 vCPUs (AMD EPYC).", "single points in r²SCAN and r²SCAN+rVV10 in VASP, with Bader charges by critic2, and r²SCAN's levels on the fine mesh, 5 runs (107 to 109 atoms): 2,092 to 4,155 s each on 32 vCPUs (AMD EPYC, Intel Xeon).", "a PBEsol single point in VASP, on the coarse mesh, 5 runs (107 to 109 atoms): 569 to 817 s each on 16 vCPUs (AMD EPYC, Intel Xeon).", "a RPBE single point in VASP, on the coarse mesh, 5 runs (107 to 109 atoms): 910 to 1,369 s each on 16 vCPUs (AMD EPYC, Intel Xeon).", "a search for forms and paths with the learned potential PET-OMat-S 1.0, which only proposes structures (109 atoms): 406 s on 8 vCPUs (AMD EPYC).", "a search for forms and paths with the learned potential PET-MAD-S 1.6, which only proposes structures (109 atoms): 886 s on 8 vCPUs (AMD EPYC).", "the choice of the next runs, with any further paths from the learned potential PET-OMat-S 1.0, 3 runs: 2 s each on 4 vCPUs (AMD EPYC, Intel Xeon).", "a r²SCAN single point in VASP, to screen a proposed structure, 8 runs (108 to 109 atoms): 928 to 1,240 s each on 16 vCPUs (AMD EPYC).", "a r²SCAN relaxation in VASP, with the guest's force constants, 3 runs (108 to 109 atoms): 1,853 to 3,520 s each on 32 vCPUs (AMD EPYC).", "a r²SCAN search for a saddle in VASP, with the guest's force constants and a descent to its ends (109 atoms): 3,776 s on 32 vCPUs (AMD EPYC).", "PBEsol single points in VASP, with and without spin, 3 runs (108 to 109 atoms): 1,901 to 2,873 s each on 16 vCPUs (AMD EPYC).", "a search for single sites' forms with the learned potential PET-MAD-S 1.6, which only proposes structures (107 atoms): 290 s on 4 vCPUs (AMD EPYC).", "a search for single sites' forms with the learned potential PET-OMat-S 1.0, which only proposes structures (107 atoms): 127 s on 4 vCPUs (AMD EPYC).", "a r²SCAN relaxation in VASP (107 atoms): 1,349 s on 32 vCPUs (AMD EPYC).", "a search for the guest's forms at a vacancy with the learned potential PET-OMat-S 1.0, which only proposes structures (108 atoms): 175 s on 8 vCPUs (AMD EPYC).", "a search for the guest's forms at a vacancy with the learned potential PET-MAD-S 1.6, which only proposes structures (108 atoms): 231 s on 8 vCPUs (Intel Xeon)."]}